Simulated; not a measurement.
{"property": "ideal tensile strength", "host": "C", "host_structure": "diamond-cubic", "load": "tension along [2 1 1]", "series": ["Ideal strengths of diamond-cubic C", "The ideal strength of diamond-cubic crystals in tension along [2 1 1]"], "definition": "The crystal is stretched along [2 1 1], which is z, with its atoms and the other five stresses relaxed. The x axis is along [0 1 -1]. The ideal strength is the first peak of the true stress against the engineering strain, along a path that keeps the cell's periodicity and the symmetry that the load leaves. It is an upper bound for a crystal with no defects, and real ones usually fail far below it.", "method": "r²SCAN, PBEsol and RPBE each relaxed the crystal and followed its own path, in VASP 6.6.1 (a patched build), in a cell of 2 atoms with 21,952 k-points and Gaussian smearing of 0.1 eV. All values are from plane waves to 600 eV and the PAW dataset C_GW_new. Stresses were corrected for the basis's Pulay stress. An optimiser of ours relaxed whatever the load's symmetry leaves free, until what was left should change the stress by about 1% or 0.02 GPa, though a point, even the peak, can be some 6% high where the crystal is about to give way. The highest point was then nudged, within that symmetry, and relaxed again more tightly. A fall of under 2% or 0.03 GPa isn't counted as a peak. The peak is the highest calculated point, so its strain can be off by half a step, and its stress can be about 2% low. HSE06 is a single point at r²SCAN's peak, on 512 k-points. Its stress is the slope of its energy along that path, with r²SCAN's change to the finer mesh added, so it only estimates its own peak. The runs had no spin. r²SCAN's path was tested near its highest stress, and further back if it was unstable there. The test took the phonons by finite displacements (Phonopy), at the 16 wavevectors of a supercell of 32 atoms with 192 k-points, and long waves in every direction from the elastic constants under that stress. It misses instabilities at other wavevectors, and any that has healed by that strain. Wavevectors are in the conventional cell's reciprocal vectors. Gaps are those on the k-mesh. There is no spin–orbit coupling, zero-point motion or temperature.", "known_errors": "On the cases calculated so far, the main method missed its check against published measurements, most of them taken from abstracts or at second hand: the limit in tension should be at least the strength of the best whiskers, nanowires and sheets, and was 2.4 times that at the median of 31 axes. But it was over 10% below in 5, mostly fcc metals along [1 1 0], whose measurements are themselves doubtful. Over all, the order was right in 84% of the pairs whose measurements differ by over 30%. In a sample of cases, a finer k-mesh with less smearing moved most peaks by under 1%, but several metals' by up to 7%. Where a curve pauses, the mesh can also decide whether that pause counts as the first peak, and so change the value severalfold. Single points in a second code, our DFT code, on the same structures gave most peak stresses within 2%, and all over 1 GPa within 6%. Where PBEsol's peak was estimated in the same way as HSE06's, as a test, it missed that functional's own by 1% at the median, but by over 10% in a few cases.", "peak_stress_GPa": {"r2SCAN": 92.7, "PBEsol": 95.7, "RPBE": 85.6, "HSE06": 103.4}, "agreement": "The methods span 17.8 GPa, or 19% of their mean size.", "strain_at_the_peak_percent": {"r2SCAN": 12.5, "PBEsol": 14.0, "RPBE": 13.8}, "how_the_path_ends": {"r2SCAN, PBEsol and RPBE": "The stress passes through a smooth peak."}, "earlier_instability": "In r²SCAN no tested phonon or long wave is clearly unstable at a strain of 12.5%, where the stress is 100% of its highest.", "peak_stress_over_modulus_under_this_load_r2SCAN": 0.078, "unstrained_crystal": {"space_group": "Fd-3m (227)", "conventional_cell_to_which_the_indices_refer": {"r2SCAN": {"a_ang": 3.558}, "PBEsol": {"a_ang": 3.554}, "RPBE": {"a_ang": 3.588}}, "modulus_under_this_load_from_the_elastic_constants_r2SCAN_GPa": 1196, "the_same_from_a_parabola_through_the_path's_first_three_points_r2SCAN_GPa": 1197, "structure_r2SCAN": {"cell_ang": [[0.0, 2.054, 1.453], [-1.258, 0.0, 2.179], [1.258, 0.0, 2.179]], "atoms_ang": ["C 0.000 0.000 0.000", "C 0.000 0.514 1.453"]}}, "path_r2SCAN": {"columns": ["strain_percent", "stress_GPa", "energy_meV_per_atom", "volume_change_percent", "strain_along_x_percent", "strain_along_y_percent", "the_C–C_bond_that_stretches_most_ang", "gap_eV"], "rows": ["0.0 | -0.04 | 0.0 | 0.0 | 0.0 | 0.0 | 1.541 | 4.36", "1.0 | 11.6 | 2.0 | 0.9 | -0.1 | 0.0 | 1.554 | 4.26", "2.5 | 27.8 | 12.3 | 2.2 | -0.2 | -0.1 | 1.574 | 4.09", "5.0 | 51.4 | 47.2 | 4.5 | -0.3 | -0.2 | 1.611 | 3.81", "7.5 | 70.5 | 100.5 | 6.8 | -0.4 | -0.3 | 1.653 | 3.48", "10.0 | 84.7 | 168.3 | 9.1 | -0.4 | -0.4 | 1.702 | 2.98", "12.5 | 92.7 | 245.8 | 11.4 | -0.5 | -0.5 | 1.762 | 1.82", "15.0 | 90.0 | 326.2 | 13.5 | -0.7 | -0.5 | 1.846 | 0.13"]}, "tests_of_stability_r2SCAN": {"columns": ["strain_percent", "lowest_phonon", "stiffness_of_the_softest_long_wave_GPa"], "rows": ["12.5 | 14.29 THz at q = (0.5, 0.5, 0) | 134.3"]}, "path_PBEsol_strain_percent_and_stress_GPa": "0.0 0.0; 1.0 11.3; 2.5 27.2; 5.0 50.5; 7.5 69.7; 10.0 84.5; 12.5 94.2; 14.0 95.7; 14.5 95.6; 15.0 95.0; 15.6 93.3", "path_RPBE_strain_percent_and_stress_GPa": "0.0 0.01; 1.0 10.8; 2.5 25.7; 5.0 47.5; 7.5 65.1; 10.0 78.2; 12.5 85.2; 13.8 85.6; 14.4 85.2; 15.0 80.9", "at_the_highest_stress_r2SCAN": {"space_group": "C2/m (12)", "stresses_xx_yy_zz_yz_xz_xy_GPa_tension_positive": [0.09, 0.03, 92.7, 0.04, 0.0, 0.0], "bonds_in_the_cell_with_their_lengths_unstrained_and_here_ang": ["1 C–C: 1.54 to 1.76", "2 C–C: 1.54 to 1.56", "1 C–C: 1.54 to 1.53"], "structure": {"cell_ang": [[0.0, 2.044, 1.657], [-1.251, 0.0, 2.451], [1.251, 0.0, 2.451]], "atoms_ang": ["C 0.000 -0.004 -0.022", "C 0.000 0.515 1.662"]}}, "gaps_there_on_HSE06's_mesh_eV": {"HSE06": 2.65, "r2SCAN": 1.82}, "run_times": ["r²SCAN relaxation of the crystal, in VASP (2 atoms): 60 s on 16 vCPUs (AMD EPYC).", "r²SCAN relaxations along the path, in VASP, 2 runs (2 atoms): 975 to 1,369 s each on 16 vCPUs (AMD EPYC).", "HSE06 single point at the peak, in VASP (2 atoms): 156 s on 32 vCPUs (AMD EPYC).", "r²SCAN single point at the peak, in VASP (2 atoms): 18 s on 16 vCPUs (AMD EPYC).", "r²SCAN phonons and stiffness of the unstrained crystal, in VASP (32 atoms): 606 s on 32 vCPUs (AMD EPYC).", "r²SCAN phonons and stiffness of the strained crystal, in VASP (32 atoms): 1,316 s on 32 vCPUs (AMD EPYC).", "PBEsol relaxation of the crystal, in VASP (2 atoms): 18 s on 16 vCPUs (AMD EPYC).", "PBEsol relaxations along the path, in VASP, 2 runs (2 atoms): 337 to 1,247 s each on 16 vCPUs (AMD EPYC).", "RPBE relaxation of the crystal, in VASP (2 atoms): 20 s on 16 vCPUs (AMD EPYC).", "RPBE relaxations along the path, in VASP (2 atoms): 1,195 s on 16 vCPUs (AMD EPYC)."]}